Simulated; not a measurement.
{"title": "Ordered monolayers of R–NH₂ (R = butyl) on bare Cu(110)", "method": "Plane-wave PAW DFT in VASP 6.6.1, at 0 K with no vibrations. rev-vdW-DF2 relaxed the structures, and r²SCAN+rVV10, optB88-vdW and BEEF-vdW are single points on those. The three vdW-DFs use VASP's recommended PAW datasets at 500 eV, and r²SCAN+rVV10 harder ones at 600 eV. The single points have real-space projectors, a dipole correction and on a metal a finer mesh of k-points than the relaxations. Smearing is Gaussian, of 0.15 eV on a metal and otherwise 0.03, and energies are extrapolated to none. At each density, rigid molecules with extended chains were packed from random starts, the learned potential PET-MAD-S with D3 relaxed and varied the best of those, and DFT relaxed the lowest few. The free molecule is the lowest of up to four conformers, with its chain extended.", "known_errors": "This kind of calculation missed our marks against measured monolayers, each of which was compared at its measured density, or else at the one with the lowest energy per molecule. For 33 layers the change of work function was off by 0.5 to 0.6 eV (69 to 87%, by the functional), mostly too negative, which is about as poor as guessing one value. Only 8 of those were measured from a clean face, and there rev-vdW-DF2 was off by 0.4 eV (56%). The tilts of 22 were off by 23° (109%), mostly too large. The thicknesses of 13 were off by 18%, and the densities of 18 by 19%, both mostly too small. The energies are unchecked. A second, harder search of 55 random layers found a packing over 0.1 eV lower for 3 of them, by up to 0.3 eV (16%). It moved their changes of work function, which depend strongly on the packing, by about 0.14 eV (12%) on average, and by up to 1.6 eV. Finer k-points moved 16 layers' energies by at most 0.02 eV (0.3% on average). The layer is a perfect crystal with at most three molecules in its cell, on a flat face. So small a cell can space the heads unevenly, which overstates a layer's crowding. A real layer has disordered chains, domains and pinholes, and may rebuild the face, as thiolates do on Cu, Ag and Au by binding adatoms. The search started from the stated form of the head, with acidic protons free to move, so another form may be lower. No barrier to forming the layer, or to its falling apart, was calculated. The energies leave out the entropy that a gas loses on binding, and any solvent, so they don't by themselves say which density forms. ", "face": {"name": "bare Cu(110)", "made": "The slab was cut from the bulk crystal, with 6 atomic layers. The lowest 2 are held at the bulk's places. It keeps the lattice constants of r²SCAN+rVV10, and was relaxed again in each layer's own cell.", "known_error": "This slab is thin: in single points with six more planes, two layers bound about 0.05 eV (2 to 5%) more weakly, and their changes of work function were up to 0.1 eV more negative, which is a third of the smaller."}, "molecule": {"formula": "C₄H₁₁N", "smiles": "NCCCC", "R": "butyl"}, "equation": "R–NH₂ → RNH₂*", "notation": "* marks what is on the face, and a negative energy is downhill from the clean face and the gas. A tilt is from the face's normal, and the thickness runs from the clean face's highest atom to each molecule's highest, both other than H, and is averaged over the cell's molecules. The change of work function is that of the vacuum level over the face, against that under the slab.", "layers": [{"molecules_per_nm²": 5.58, "area_per_molecule_Å²": 17.9, "molecules_in_the_cell": 1, "k_points": "10×10", "energy_of_the_equation_per_molecule_eV": {"rev-vdW-DF2": -0.99, "r²SCAN+rVV10": -1.12, "optB88-vdW": -1.14, "BEEF-vdW": -0.64}, "energy_per_area_in_rev-vdW-DF2_eV_per_nm²": -5.5, "change_of_work_function_eV": {"rev-vdW-DF2": -2.7, "r²SCAN+rVV10": -2.75, "optB88-vdW": -2.71, "BEEF-vdW": -2.65}, "work_function_of_the_clean_slab_eV": {"rev-vdW-DF2": 4.73, "r²SCAN+rVV10": 4.55, "optB88-vdW": 4.74, "BEEF-vdW": 4.65}, "tilt_of_each_tail_degrees": [8], "thickness_Å": 7.1, "gauche_bonds_within_the_cell's_tails": 0, "each_molecule's_bonds_to_the_face_Å": ["N–Cu 2.11"], "packings_relaxed_with_the_potential": 59, "DFT's_other_packings_above_it_eV_per_molecule": [0.05, 0.08]}, {"molecules_per_nm²": 4.46, "area_per_molecule_Å²": 22.4, "molecules_in_the_cell": 2, "k_points": "4×10", "energy_of_the_equation_per_molecule_eV": {"rev-vdW-DF2": -1.04, "r²SCAN+rVV10": -1.2, "optB88-vdW": -1.18, "BEEF-vdW": -0.7}, "energy_per_area_in_rev-vdW-DF2_eV_per_nm²": -4.6, "change_of_work_function_eV": {"rev-vdW-DF2": -2.48, "r²SCAN+rVV10": -2.52, "optB88-vdW": -2.5, "BEEF-vdW": -2.41}, "work_function_of_the_clean_slab_eV": {"rev-vdW-DF2": 4.72, "r²SCAN+rVV10": 4.55, "optB88-vdW": 4.74, "BEEF-vdW": 4.65}, "tilt_of_each_tail_degrees": [27, 37], "thickness_Å": 6.3, "gauche_bonds_within_the_cell's_tails": 0, "each_molecule's_bonds_to_the_face_Å": ["N–Cu 2.10", "N–Cu 2.10"], "packings_relaxed_with_the_potential": 80, "DFT's_other_packings_above_it_eV_per_molecule": [0.06, 0.07]}, {"molecules_per_nm²": 3.72, "area_per_molecule_Å²": 26.9, "molecules_in_the_cell": 1, "k_points": "7×9", "energy_of_the_equation_per_molecule_eV": {"rev-vdW-DF2": -1.13, "r²SCAN+rVV10": -1.3, "optB88-vdW": -1.27, "BEEF-vdW": -0.72}, "energy_per_area_in_rev-vdW-DF2_eV_per_nm²": -4.2, "change_of_work_function_eV": {"rev-vdW-DF2": -2.09, "r²SCAN+rVV10": -2.12, "optB88-vdW": -2.08, "BEEF-vdW": -2.04}, "work_function_of_the_clean_slab_eV": {"rev-vdW-DF2": 4.74, "r²SCAN+rVV10": 4.55, "optB88-vdW": 4.75, "BEEF-vdW": 4.66}, "tilt_of_each_tail_degrees": [55], "thickness_Å": 5.1, "gauche_bonds_within_the_cell's_tails": 0, "each_molecule's_bonds_to_the_face_Å": ["N–Cu 2.09"], "packings_relaxed_with_the_potential": 66, "DFT's_other_packings_above_it_eV_per_molecule": [0.01, 0.05]}], "between_the_densities": {"molecules_per_nm²_with_the_lowest_energy_per_molecule": {"rev-vdW-DF2": 3.72, "r²SCAN+rVV10": 3.72, "optB88-vdW": 3.72, "BEEF-vdW": 3.72}, "one_density_is_within_0.05_eV_of_the_lowest_in_every_method": true, "energy_of_each_added_molecule_eV": {"from 3.72 to 4.46 per nm²": {"rev-vdW-DF2": -0.6, "r²SCAN+rVV10": -0.7, "optB88-vdW": -0.7, "BEEF-vdW": -0.6}, "from 4.46 to 5.58 per nm²": {"rev-vdW-DF2": -0.8, "r²SCAN+rVV10": -0.8, "optB88-vdW": -1.0, "BEEF-vdW": -0.4}}, "note": "An added molecule's energy is a small difference between two layers, which magnifies their errors several times."}, "structure_of_one_layer": {"molecules_per_nm²": 4.46, "cell_Å": [[-7.552, 7.121, 0.0], [-2.518, -3.56, 0.0], [0.0, 0.0, 30.0]], "atoms_Å": ["Cu -6.29 5.34 1.00 held", "Cu -7.55 3.56 2.26 held", "Cu -6.29 5.34 3.57", "Cu -7.56 3.56 4.88", "Cu -6.29 5.32 6.16", "Cu -2.53 -0.04 7.44", "Cu -3.78 1.78 1.00 held", "Cu -5.04 0.00 2.26 held", "Cu -3.78 1.77 3.57", "Cu -5.03 -0.00 4.82", "Cu -3.77 1.76 6.15", "Cu -7.55 3.63 7.48", "Cu -6.29 1.78 1.00 held", "Cu -5.04 3.56 2.26 held", "Cu -6.30 1.79 3.57", "Cu -5.04 3.56 4.81", "Cu -6.31 1.79 6.16", "Cu 0.01 0.00 7.27", "Cu -3.78 -1.78 1.00 held", "Cu -2.52 0.00 2.26 held", "Cu -3.78 -1.78 3.56", "Cu -2.52 -0.00 4.87", "Cu -3.78 -1.77 6.16", "Cu -5.00 3.52 7.32", "Cu -1.26 -1.78 1.00 held", "Cu 0.00 0.00 2.26 held", "Cu -1.26 -1.78 3.56", "Cu -0.00 0.00 4.81", "Cu -1.26 -1.78 6.16", "Cu -5.07 0.02 7.34", "N -2.50 0.67 9.41", "C -1.29 0.37 10.21", "C -1.26 0.99 11.61", "C 0.03 0.66 12.36", "C 0.08 1.24 13.77", "H -2.58 1.68 9.20", "H -3.36 0.39 9.90", "H -0.43 0.73 9.61", "H -1.20 -0.73 10.27", "H -1.36 2.09 11.53", "H -2.13 0.65 12.20", "H 0.90 1.02 11.78", "H 0.14 -0.44 12.41", "H -0.02 2.34 13.75", "H -0.74 0.85 14.39", "H 1.03 1.01 14.28", "N -7.59 2.75 9.39", "C -6.52 3.01 10.38", "C -6.42 1.95 11.47", "C -5.25 2.20 12.43", "C -5.09 1.12 13.50", "H -8.52 2.82 9.82", "H -7.50 1.79 9.02", "H -6.68 4.01 10.81", "H -5.57 3.05 9.81", "H -7.37 1.90 12.04", "H -6.29 0.96 10.98", "H -5.39 3.18 12.92", "H -4.32 2.28 11.84", "H -5.99 1.05 14.13", "H -4.94 0.13 13.04", "H -4.23 1.32 14.15"]}, "run_times": ["rev-vdW-DF2 relaxation of a molecule in VASP, with the learned potential PET-MAD-S choosing the steps, 2 runs (16 atoms): 189 to 276 s each on 32 vCPUs (AMD EPYC).", "single points of a molecule in VASP, in rev-vdW-DF2, optB88-vdW, BEEF-vdW (16 atoms): 224 s on 32 vCPUs (AMD EPYC).", "single points of a molecule in VASP, in r²SCAN+rVV10 (16 atoms): 197 s on 32 vCPUs (Intel Xeon).", "search over packings with the learned potential PET-MAD-S and D3, 2 runs (28 to 34 atoms): 160 to 181 s each on 16 vCPUs (AMD EPYC).", "rev-vdW-DF2 relaxation in VASP, with the learned potential PET-MAD-S choosing the steps, 13 runs (12 to 34 atoms): 363 to 926 s each on 16 vCPUs (AMD EPYC, Intel Xeon).", "single points in VASP, in rev-vdW-DF2, optB88-vdW, BEEF-vdW, 6 runs (12 to 34 atoms): 656 to 2,370 s each on 16 vCPUs (AMD EPYC, Intel Xeon).", "single points in VASP, in r²SCAN+rVV10, 6 runs (12 to 62 atoms): 575 to 1,732 s each on 32 vCPUs (AMD EPYC, Intel Xeon).", "single points in VASP, in rev-vdW-DF2, with spin, 2 runs (28 to 34 atoms): 298 to 389 s each on 16 vCPUs (AMD EPYC, Intel Xeon).", "search over packings with the learned potential PET-MAD-S and D3 (62 atoms): 319 s on 32 vCPUs (AMD EPYC).", "rev-vdW-DF2 relaxation in VASP, with the learned potential PET-MAD-S choosing the steps, 3 runs (62 atoms): 843 to 1,928 s each on 32 vCPUs (AMD EPYC, Intel Xeon).", "single points in VASP, in rev-vdW-DF2, optB88-vdW, BEEF-vdW, 2 runs (62 atoms): 1,445 to 2,200 s each on 32 vCPUs (AMD EPYC).", "single points in VASP, in rev-vdW-DF2, with spin (62 atoms): 370 s on 32 vCPUs (AMD EPYC)."]}